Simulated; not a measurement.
{"subject": "Segregation of O to the Σ13 (320)[001] symmetric tilt boundary of Cu (fcc)", "series": ["Guests at the Σ13 (320)[001] symmetric tilt boundary of Cu (fcc), in which the guest changes", "O at the grain boundaries of Cu (fcc), in which the boundary changes", "O at the Σ13 (320)[001] symmetric tilt boundary of fcc metals, in which the host changes"], "method": "Plane-wave PAW r²SCAN, at a cutoff of 540 eV, with no spin–orbit coupling, zero-point energy or entropy. The periodic cell has 150 sites and one guest for every 0.69 nm² of the boundary, 8.4 Å from its images. Its size is fixed, and its second boundary, whose atoms are held, is 12.6 Å away. The learned potential PET-MAD proposed forms at the boundary from 58 starts. r²SCAN relaxed 6 of those forms, mostly the likeliest to be lowest. The perfect crystal, in a cell of 108 sites, was searched likewise. The starts had the guest both on sites and in holes, and an atom that it replaces goes to the perfect crystal. A guest beside a vacancy wasn't tried, and a large one may lie lower there. Relaxations ran to 0.015 eV/Å, looser than the program's default, on 6 k-points with a Gaussian smearing of 0.25 eV. Each energy is a single point on 35 k-points, at a smearing of 0.15 eV, with a search for lower electronic states, extrapolated to no smearing. In those the program solves a few k-points and interpolates to the rest, which isn't its default, and the search's trials take a coarser mesh. The other cells' meshes are about as dense. The other methods are such single points on r²SCAN's lowest structures, scaled to their own volume of Cu: PBEsol (510 eV, lengths × 0.9964) and RPBE (510 eV, lengths × 1.0269). Neighbours are an element's atoms up to 1.25 times as far as its nearest. A segregation energy is a form's energy less that of the guest's lowest form in the perfect crystal, so a negative one means that the boundary binds it. Whether the guest would dissolve or precipitate isn't tested.", "known_errors": "In our tests on 14 cases in metals, twice the area moved the lowest segregation energy by 0.04 eV on average (6% of the mean size, and at most 0.20 eV), and the change in the work of separation by 0.05 eV on average (5% of the mean size, and at most 0.39 eV). Harder searches on other potentials found a form over 0.05 eV lower, in the bulk or at the boundary, in none of 40 random cases, and on the faces in 1 of 40.", "lab_check": "This sort missed its lab check, of segregation energies in metals. Differences between guests' enthalpies in one metal were off by 0.43 eV, or 139% of their measured size. The median of three of our higher-energy boundaries stood for a polycrystal. Ours is the lowest site's energy at 0 K, while a measurement is made hot, and averages over many sites.", "clean_boundary": {"method": "r²SCAN", "crystal": "fcc", "sigma": 13, "disorientation_deg": 22.62, "energy_J_m2": 0.842, "excess_volume_A": 0.23, "work_of_separation_J_m2": 3.01, "roomiest_hole_radius_A": 1.97, "roomiest_hole_radius_in_the_bulk_A": 1.79, "repeat_in_coincidence_cells": 1, "found_by": "A search of 3,648 trials on interatomic potentials, ranked by the learned PET-MAD, varied the grains' slide, the boundary's number of atoms and its repeat, at the crystal's composition. r²SCAN relaxed the lowest candidates, and this is the lowest of those that ended soundly, or the simplest that ties with it. Another form lies within 3% of its energy."}, "in_the_perfect_crystal": [{"form": "interstitial", "r²SCAN": {"nearest_site_of_the_clean_cell_A": 1.79, "guest_to_neighbours_A": {"Cu": [1.96, 1.96, 1.96, 1.96, 1.97, 1.97]}, "guest_Voronoi_volume_A3": 7.6, "largest_move_of_the_host_A": 0.18, "guest_Bader_charge_e": -1.17}}, {"form": "in place of Cu", "r²SCAN": {"site_without_the_guest": {"neighbours": "12 Cu at a mean 2.53 Å", "Voronoi_volume_A3": 11.4}, "guest_off_that_site_A": 0.98, "guest_to_neighbours_A": {"Cu": [2.0, 2.0, 2.0, 2.01]}, "guest_Voronoi_volume_A3": 10.8, "largest_move_of_the_host_A": 0.07, "guest_Bader_charge_e": -1.06, "above_the_lowest_eV": 0.28}}], "at_the_boundary": [{"form": "interstitial, on the plane", "such_places_per_nm2": 4.34, "r²SCAN": {"nearest_site_of_the_clean_cell_A": 1.79, "guest_to_neighbours_A": {"Cu": [2.03, 2.03, 2.07, 2.07, 2.07, 2.07]}, "guest_Voronoi_volume_A3": 9.1, "largest_move_of_the_host_A": 0.26, "guest_Bader_charge_e": -1.14, "segregation_energy_eV": -1.14}}, {"form": "in place of Cu, 0.9 Å from the plane (the tightest site)", "such_places_per_nm2": 8.68, "r²SCAN": {"site_without_the_guest": {"neighbours": "10 Cu at a mean 2.46 Å", "Voronoi_volume_A3": 11.3}, "guest_off_that_site_A": 0.99, "guest_to_neighbours_A": {"Cu": [1.95, 1.96, 1.97, 1.97]}, "guest_Voronoi_volume_A3": 10.5, "largest_move_of_the_host_A": 0.32, "guest_Bader_charge_e": -1.09, "segregation_energy_eV": -1.02}}, {"form": "interstitial, on the plane", "such_places_per_nm2": 8.68, "r²SCAN": {"nearest_site_of_the_clean_cell_A": 1.66, "guest_to_neighbours_A": {"Cu": [1.92, 2.01, 2.01, 2.02, 2.03]}, "guest_Voronoi_volume_A3": 9.4, "largest_move_of_the_host_A": 0.26, "guest_Bader_charge_e": -1.1, "segregation_energy_eV": -1.0}}, {"form": "interstitial, 1.2 Å from the plane", "such_places_per_nm2": 8.68, "r²SCAN": {"nearest_site_of_the_clean_cell_A": 1.44, "guest_to_neighbours_A": {"Cu": [1.9, 1.96, 1.99, 1.99, 2.02]}, "guest_Voronoi_volume_A3": 9.0, "largest_move_of_the_host_A": 0.47, "guest_Bader_charge_e": -1.13, "segregation_energy_eV": -0.77}}, {"form": "interstitial, 2.3 Å from the plane", "such_places_per_nm2": 8.68, "r²SCAN": {"nearest_site_of_the_clean_cell_A": 0.9, "guest_to_neighbours_A": {"Cu": [1.99, 2.0, 2.0, 2.01, 2.06]}, "guest_Voronoi_volume_A3": 9.5, "largest_move_of_the_host_A": 1.21, "guest_Bader_charge_e": -1.1, "segregation_energy_eV": -0.74}}], "lowest_form": {"segregation_energy_eV": {"r²SCAN": -1.14, "PBEsol": -1.16, "RPBE": -0.95}, "agreement": "The methods agree on the sign. In r²SCAN, PBEsol and RPBE the boundary binds the guest. They span 0.21 eV, or 18% of the largest."}, "cohesion": {"method": "The cell is parted at the weakest cut that was found for the clean boundary (others may be as weak) by 13 Å of vacuum, with a dipole correction, and relaxed. The change in the work of separation is the guest's energy on the faces less that in its lowest form at the boundary (Rice and Wang's measure), so a positive one strengthens it and a negative one embrittles it. This is ideal brittle parting, with no plasticity, and it matters only as far as the guest gathers there. r²SCAN relaxed 5 of the potential's forms on the faces.", "lab_check": "This sort passed its lab check, of the sign of a guest's effect on cohesion in metals. Most of those measurements are loose, and the size of the change is unchecked.", "with_the_guest_in_its_lowest_form_on_or_just_under_either_face": {"form": "added, 0.5 Å beyond the outermost plane of a face", "r²SCAN": {"guest_to_neighbours_A": {"Cu": [1.9, 1.9, 1.93, 2.22]}, "largest_move_of_the_host_A": 0.09, "guest_Bader_charge_e": -1.08, "change_in_work_function_eV": 0.29, "segregation_energy_eV": -2.16}, "change_in_work_of_separation_eV_per_guest": {"r²SCAN": -1.02, "PBEsol": -1.12, "RPBE": -1.05}, "at_this_coverage": {"r²SCAN": {"J_m2": -0.24, "percent_of_the_clean_work": -7.9}}, "agreement": "The methods agree on the sign. In r²SCAN, PBEsol and RPBE it lowers the work of separation of the boundary. They span 0.10 eV, or 9% of the largest."}, "with_the_guest_left_where_that_cut_finds_it": {"form": "added, in the outermost plane of a face", "r²SCAN": {"guest_to_neighbours_A": {"Cu": [1.89, 1.99, 2.05, 2.06]}, "largest_move_of_the_host_A": 0.39, "guest_Bader_charge_e": -1.07, "change_in_work_function_eV": 0.12, "segregation_energy_eV": -1.74}, "change_in_work_of_separation_eV_per_guest": {"r²SCAN": -0.6, "PBEsol": -0.68, "RPBE": -0.64}, "at_this_coverage": {"r²SCAN": {"J_m2": -0.14, "percent_of_the_clean_work": -4.6}}, "agreement": "The methods agree on the sign. In r²SCAN, PBEsol and RPBE it lowers the work of this parting, which isn't the easiest. They span 0.08 eV, or 12% of the largest."}}, "structure": {"about": "The lowest form at the boundary, relaxed in r²SCAN, in Å, from the guest outwards. The boundary is normal to z.", "cell": [[5.363, 6.446, 0.0], [-5.363, 6.446, 0.0], [0.0, 0.0, 25.242]], "atoms": "O 0.00 0.00 0.00; Cu 2.03 0.00 0.00; Cu -2.03 0.00 0.00; Cu 0.00 -0.92 -1.85; Cu 0.00 -0.92 1.85; Cu 0.00 1.58 -1.34; Cu 0.00 1.58 1.34; Cu 1.81 -2.40 -1.14; Cu -1.81 -2.39 1.15; Cu -1.82 -2.40 -1.14; Cu 1.82 -2.40 1.15; Cu -1.80 2.72 0.00; Cu 1.80 2.72 0.00; Cu 1.82 0.55 -2.76; Cu -1.82 0.55 -2.76; Cu -1.82 0.55 2.76; Cu 1.82 0.55 2.76; Cu 0.00 -3.69 0.00; Cu 3.61 -0.89 -1.79; Cu -3.61 -0.89 -1.79; Cu -3.61 -0.89 1.79; Cu 3.61 -0.89 1.79; Cu -3.61 1.54 -1.28; Cu 3.61 1.54 -1.28; Cu -3.61 1.54 1.29; Cu 3.61 1.54 1.29; Cu 0.00 -3.40 -2.46; Cu 0.00 -3.40 2.46; Cu 0.00 4.05 -1.13; Cu 0.00 4.05 1.14; Cu 1.78 3.03 -2.47; Cu -1.79 3.03 -2.47; Cu -1.79 3.03 2.47; Cu 1.79 3.03 2.47; Cu 1.80 -1.88 -3.46; Cu -1.80 -1.88 -3.46; Cu 0.00 -0.41 -4.31; Cu -1.80 -1.88 3.46; Cu 1.80 -1.88 3.46; Cu 0.00 -0.41 4.31; Cu 0.00 2.03 -3.84; Cu 0.00 2.03 3.84; Cu 3.58 -0.42 -4.31; Cu -3.58 -0.42 -4.32; Cu 3.58 -0.42 4.32; Cu -3.58 -0.42 4.32; Cu 3.58 2.04 -3.84; Cu -3.58 2.04 -3.84; Cu -3.58 2.04 3.84; Cu 3.58 2.04 3.84; Cu 1.79 1.06 -5.28; Cu -1.79 1.06 -5.28; Cu 1.79 1.06 5.29; Cu -1.79 1.06 5.29; Cu 0.00 -2.89 -4.90; Cu 0.00 -2.89 4.90; Cu 0.00 4.56 -3.45; Cu 0.00 4.56 3.46; Cu 1.79 -1.40 -5.88; Cu -1.79 -1.40 -5.88; Cu 1.79 -1.40 5.88; Cu -1.79 -1.40 5.88; Cu -1.79 3.55 -4.90; Cu 1.79 3.55 -4.90; Cu -1.79 3.55 4.91; Cu 1.79 3.55 4.91; Cu 0.00 -6.43 0.00; Cu 0.00 -5.89 -2.76; Cu 0.00 -5.89 2.77; Cu 0.00 0.07 -6.78; Cu 0.00 0.07 6.78; Cu 0.00 2.56 -6.32; Cu 0.00 2.56 6.32; Cu 0.00 -5.39 -5.29; Cu 0.00 -5.39 5.29; Cu -1.79 -3.88 -6.33; Cu 1.79 -3.89 -6.33; Cu 1.79 -3.89 6.33; Cu -1.79 -3.88 6.33; Cu 3.58 0.07 -6.78; Cu -3.58 0.07 -6.78; Cu 3.58 0.07 6.78; Cu -3.58 0.07 6.78; Cu 0.00 5.04 -5.87; Cu 0.00 5.04 5.88; Cu 0.00 -2.38 -7.37; Cu 0.00 -2.38 7.38; Cu -1.79 1.57 -7.75; Cu 1.79 1.57 -7.75; Cu 1.79 1.57 7.75; Cu -1.79 1.57 7.75; Cu 1.79 -0.92 -8.35; Cu -1.79 -0.92 -8.35; Cu 1.79 -0.91 8.35; Cu -1.79 -0.91 8.35; Cu -1.79 4.06 -7.37; Cu 1.79 4.06 -7.37; Cu -1.79 4.06 7.38; Cu 1.79 4.06 7.38; Cu 0.00 -4.88 -7.75; Cu 0.00 -4.88 7.75; Cu 0.00 0.55 -9.19; Cu 0.00 0.55 9.19; Cu 0.00 3.08 -8.81; Cu 0.00 3.08 8.81; Cu 1.79 -3.36 -8.81; Cu -1.79 -3.36 -8.81; Cu 1.79 -3.36 8.82; Cu -1.79 -3.36 8.82; Cu 3.57 0.55 -9.19; Cu -3.58 0.55 -9.19; Cu 3.57 0.55 9.19; Cu -3.58 0.56 9.19; Cu 0.00 5.53 -8.35; Cu 0.00 5.53 8.35; Cu 0.00 -1.87 -9.91; Cu 0.00 -1.87 9.91; Cu -1.79 2.08 -10.17; Cu 1.79 2.08 -10.17; Cu 1.79 2.08 10.18; Cu -1.79 2.08 10.18; Cu 3.58 -1.87 -9.91; Cu -3.58 -1.87 -9.91; Cu 3.58 -1.87 9.91; Cu -3.58 -1.87 9.92; Cu 1.79 -0.44 -10.88; Cu -1.79 -0.44 -10.88; Cu 1.79 -0.44 10.89; Cu -1.79 -0.44 10.89; Cu 0.00 -4.37 -10.17; Cu 0.00 -4.36 10.18; Cu 0.00 1.06 -11.49; Cu 0.00 1.06 11.49; Cu 1.79 -2.86 -11.35; Cu -1.79 -2.86 -11.35; Cu 1.79 -2.86 11.35; Cu -1.79 -2.86 11.35; Cu 0.00 3.58 -11.35; Cu 0.00 3.58 11.35; Cu 3.57 1.06 -11.49; Cu -3.58 1.06 -11.49; Cu 3.57 1.06 11.49; Cu -3.58 1.06 11.49; Cu 0.00 6.01 -10.88; Cu 0.00 6.01 10.89; Cu 0.00 -1.37 -12.62; Cu 1.79 2.40 -12.62; Cu -1.79 2.40 -12.62; Cu 3.57 -1.37 -12.62; Cu -3.58 -1.37 -12.62; Cu 0.00 -4.04 -12.62"}, "run_times": ["relaxations with the learned potential PET-MAD, which propose the guest's sites, 4 runs (108 to 150 atoms): 90 to 352 s each on 16 vCPUs (AMD EPYC, Intel Xeon).", "r²SCAN relaxation, 4 runs (108 to 109 atoms): 102 to 119 s each on 8 vCPUs (AMD EPYC).", "r²SCAN single point, with a search for lower electronic states, in the DFT code, 3 runs (108 to 109 atoms): 39 to 44 s each on one H200.", "PBEsol stresses of the perfect crystal, for its lattice, in the DFT code (1 atoms): 4 s on 16 vCPUs (AMD EPYC).", "PBEsol single point, with a search for lower electronic states, in the DFT code, 2 runs (108 to 109 atoms): 24 to 27 s each on one H200.", "RPBE stresses of the perfect crystal, for its lattice, in the DFT code (1 atoms): 5 s on 16 vCPUs (AMD EPYC).", "RPBE single point, with a search for lower electronic states, in the DFT code, 2 runs (108 to 109 atoms): 30 s each on one H200.", "r²SCAN relaxation, 17 runs (150 to 151 atoms): 176 to 1,320 s each on 16 vCPUs (AMD EPYC, Intel Xeon).", "r²SCAN single point, with a search for lower electronic states, in the DFT code, 6 runs (150 to 151 atoms): 837 to 2,840 s each on 16 vCPUs (AMD EPYC, Intel Xeon).", "PBEsol single point, with a search for lower electronic states, in the DFT code, 5 runs (150 to 151 atoms): 740 to 2,676 s each on 16 vCPUs (Intel Xeon).", "RPBE single point, with a search for lower electronic states, in the DFT code, 2 runs (150 to 151 atoms): 819 to 897 s each on 16 vCPUs (AMD EPYC, Intel Xeon).", "r²SCAN single point, with a search for lower electronic states, in the DFT code, in which at least one calculation stopped for want of memory, 3 runs: 195 to 312 s each on 16 vCPUs (AMD EPYC, Intel Xeon).", "r²SCAN single point, with a search for lower electronic states, in the DFT code, 3 runs (150 to 151 atoms): 772 to 988 s each on 32 vCPUs (AMD EPYC, Intel Xeon).", "RPBE single point, with a search for lower electronic states, in the DFT code, in which at least one calculation stopped for want of memory, 3 runs: 126 to 265 s each on 16 vCPUs (AMD EPYC, AMD EPYC 9R45, Intel Xeon).", "RPBE single point, with a search for lower electronic states, in the DFT code, 3 runs (150 to 151 atoms): 615 to 1,015 s each on 32 vCPUs (Intel Xeon)."]}